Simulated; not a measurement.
{"formula": "Ca2Au6Sn3", "space_group": "P-62m", "property": "orbital make-up of the electronic states", "method": {"name": "r²SCAN, with Löwdin's projections of the states", "program": "our DFT code", "known_error": "In our tests on 61 crystals, our DFT code and VASP agreed within 0.05 eV on a centre and 1 point on a share nine times in ten, but another choice of orbitals often changes a share by 10 to 60% of itself, and typically moves a centre by 0.1 eV, or by 0.3 for an early metal's d and 0.7 for a metal's p."}, "notes": ["Our DFT code projects the states on free atoms' orbitals, made orthogonal by Löwdin's method, and our own script averages over energy, so counts and shares are approximate.", "A shell's centre is the mean energy of the middle 80% of its filled states, over all its element's atoms, and its marks are the means around their 10% and 90% points. Its count includes its share of the bonds, so a formally empty shell has one too.", "Energies are from the Fermi level, and states are counted down to −12 eV, or −17 for Sn 5s and Sn 5p. A shell may have gaps between its marks, so its centre is a mean and needn't be a level. Weight in a distant band can pull a mark far out, and the centre too.", "Densities of states are of both spins, and are converged to about 5%, except beside narrow peaks and in dips. Those at the Fermi level are averaged over about 0.1 eV, so beside a steep edge they take in its tail.", "The rest of the states lies in shells that aren't named, such as most elements' outer s, or in no orbital, as between the atoms. Most metals' empty p shells aren't projected on, so their neighbours' counts and shares take in part of that weight.", "The empty d shell of Ca is projected on for the shares, and not for the counts.", "The d shell of Ca is wide enough to take in part of the neighbours' states, so its weight at the Fermi level can be too high.", "These states are calculated without spin–orbit coupling, which would split Au 5d and Sn 5p."], "structure": {"cell": {"a": 8.019, "c": 4.625}, "sites": [["Ca", "2c", "1/3", "2/3", 0], ["Au", "3f", 0.2026, 0, 0], ["Au", "3g", 0.6976, 0, 0.5], ["Sn", "3g", 0.3699, 0, 0.5]], "relaxed_in": "r²SCAN", "starting_structure": "a guess, made by putting other elements into a known structure and scaling its cell"}, "values": {"filled_shells": {"Au 5d": {"electrons_per_atom": 9.7, "centre_eV": -4.79, "lower_mark_eV": -6.0, "upper_mark_eV": -3.3}, "Sn 5s": {"electrons_per_atom": 1.6, "centre_eV": -7.94, "lower_mark_eV": -9.8, "upper_mark_eV": -2.1}, "Sn 5p": {"electrons_per_atom": 3.3, "centre_eV": -3.38, "lower_mark_eV": -6.3, "upper_mark_eV": -0.6}}, "states_at_the_fermi_level_per_eV_per_atom": 0.36, "mean_states_per_eV_per_atom_in_ranges_from_the_fermi_level": {"−1.5 to 0 eV": 0.36, "−0.3 to 0 eV": 0.32, "0 to 0.3 eV": 0.49, "0 to 1.5 eV": 0.37}, "shares_at_the_fermi_level_percent": {"Sn 5p": 38, "Ca 3d": 15, "Au 5d": 14, "Sn 5s": 4, "the rest": 29}, "states_at_the_fermi_level_per_eV_per_atom_of_its_element": {"Ca 3d": 0.3, "Au 5d": 0.093, "Sn 5s": 0.051, "Sn 5p": 0.49}}, "ground_state": {"method": "r²SCAN", "program": "our DFT code", "energy_above_hull_meV_per_atom": 85, "magnetic_order": "none"}, "notes_on_the_results": {"notes": ["Within 1.5 eV of the Fermi level the density of states, per eV and atom and averaged over about 0.1 eV, is highest (0.53) at +0.15 eV. Within 1.5 eV of the Fermi level it is lowest (0.22) at −0.40 eV."]}, "run_times": {"this_property": ["Our DFT code, r²SCAN single point with density of states, 2 runs (11 atoms, 200 k-points, 1,400-point k-mesh for the density of states): 43 to 50 s each on 16 vCPUs (Intel Xeon).", "Of these, the runs added for the analysis of the shells (methods run: r²SCAN) used 11 vCPU-minutes.", "Of these, the runs added for the analysis of the Fermi level (methods run: r²SCAN) used 13 vCPU-minutes.", "A calculation may also rest on runs that weren't added for it."]}}